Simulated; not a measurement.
{"formula": "LiCmOSe", "space_group": "P4/nmm", "property": "effective masses", "method": {"name": "r²SCAN without spin–orbit coupling or phonons, as the bare bands' conductivity masses, averaged over each edge's carriers at 300 K", "program": "The DFT code and BoltzTraP2 26.3.1", "known_error": "We have no test on magnets or on f bands, whose masses depend strongly on the functional."}, "notes": ["A carrier's mass is the harmonic mean over directions.", "The distance to the next band is the least at one k-point, among the states within 0.1 eV of the edge.", "The moments are held in their order, which a real crystal may have lost at 300 K. Another order, even of nearly the same energy, can halve or double a heavy mass.", "In reality an actinide's 5f bands are much changed by spin–orbit coupling and by correlation, which are left out, so the figures for any edge that is made of them are only a rough guide.", "Coordinates of k are in the reciprocal axes of the conventional cell.", "The remaining notes are on the crystal's structure and ground state.", "Nearly all the compounds of Cm from which the hull is built are copies of like elements' compounds, so a missing competing phase is likelier than usual.", "The gap in r²SCAN is typically 20 to 30% too narrow, by our tests.", "With spin–orbit coupling a gap in r²SCAN is usually too narrow, so it needn't be nearer the real one than the gap without.", "r²SCAN can choose the wrong magnetic order, or give one to a crystal that really has none."], "structure": {"origin_choice": 2, "cell": {"a": 3.977, "c": 8.987}, "sites": [["Li", "2a", 0.75, 0.25, 0], ["Cm", "2c", 0.25, 0.25, 0.3679], ["O", "2b", 0.75, 0.25, 0.5], ["Se", "2c", 0.25, 0.25, 0.8247]], "relaxed_in": "r²SCAN", "starting_structure": "a guess, made by putting other elements into another crystal's structure, with its cell estimated from like compounds, by learned potentials and a fit to DFT's volumes"}, "values": {"electron_mass_mₑ": 0.37, "electron_masses_by_direction_mₑ": {"in the ab plane": 0.29, "along c": 0.91}, "electron_density_of_states_mass_mₑ": 0.41, "effective_density_of_conduction_states_at_300_K_per_cm3": 6.5e+18, "conduction_bottom_at": "Γ", "distance_to_the_next_conduction_band_of_its_spin_eV": 0.32, "hole_mass_mₑ": 1.0, "hole_masses_by_direction_mₑ": {"in the ab plane": 0.79, "along c": 2.0}, "hole_density_of_states_mass_mₑ": 4.5, "effective_density_of_valence_states_at_300_K_per_cm3": 2.4e+20, "valence_top_at": "near k = (0.21, 0, 0)", "distance_to_the_next_valence_band_of_its_spin_eV": 0.0}, "ground_state": {"method": "r²SCAN", "program": "dft", "energy_above_hull_meV_per_atom": 0, "magnetic_order": "antiferromagnetic"}, "run_times": {"this_property": ["r²SCAN single point with band energies, 2 runs (8 atoms, 294 k-points, spin-polarised): 61 s (bands at 1 k-point) and 96 s (bands at 50 k-points) on 4 vCPUs (Intel Xeon).", "r²SCAN single point with band energies, 5 runs (8 atoms, 294 k-points, spin-polarised): from 15 s (bands at 212 k-points) to 49 s (bands at 320 k-points) on 16 vCPUs, summing to 2.9 min.", "BoltzTraP2, band interpolation and Boltzmann transport (8 atoms, 10 bands, 729 irreducible k-points): 34 s on 4 vCPUs (AMD EPYC).", "Together these used 60 vCPU-minutes."]}}